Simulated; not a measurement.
{"formula": "Sr2NiAl4Ge2", "space_group": "I4/mmm", "property": "plasma frequency and Fermi velocity", "method": {"name": "r²SCAN", "program": "The DFT code and BoltzTraP2 26.3.1", "known_error": "In our tests on 28 metals, its plasma frequencies missed the measured ones by 13% in the median and were mostly too high, most of all in the magnets Fe and FeSn, at 1.7 and 2.6 times the measured."}, "notes": ["BoltzTraP2 interpolated the bands from 14949 irreducible k-points. The sums over the Fermi surface are at 300 K, without spin–orbit coupling. The plasma frequency is Drude's, unscreened. All electrons are taken to have one mean free path λ, which isn't calculated. Correlations that make electrons heavier are left out."], "structure": {"cell": {"a": 4.229, "c": 20.702}, "sites": [["Sr", "4e", 0, 0, 0.1844], ["Ni", "2a", 0, 0, 0], ["Al", "8g", 0, 0.5, 0.0625], ["Ge", "4e", 0, 0, 0.3553]], "relaxed_in": "r²SCAN", "starting_structure": "a guess, made by putting other elements into another crystal's structure, and relaxing or resizing it with learned potentials"}, "values": {"plasma_frequency_eV": 1.75, "rms_fermi_velocity_1e5_m_per_s": 3.66, "resistivity_times_mean_free_path_1e-16_ohm_m2": 66.7, "lowest_plasma_frequency_eV": 1.04, "highest_plasma_frequency_eV": 2.02, "resistivity_times_mean_free_path_along_best_axis_1e-16_ohm_m2": 52.7, "resistivity_times_mean_free_path_along_worst_axis_1e-16_ohm_m2": 142}, "ground_state": {"method": "r²SCAN", "program": "dft", "energy_above_hull_meV_per_atom": 1, "magnetic_order": "none"}, "notes_on_the_results": {"notes": ["The plasma frequency is 2.02 eV in the ab plane and 1.04 along c, with a root mean square of 1.75. On their own k-mesh, these sums have 0.18 states per eV and atom at the Fermi level.", "The resistivity times λ is 52.7 × 10⁻¹⁶ Ω m² in the ab plane and 142 along c, with a harmonic mean of 66.7."]}, "run_times": {"this_property": ["r²SCAN single point with band energies (9 atoms, 243 k-points, bands at 60 k-points): 17 s on 4 vCPUs (AMD EPYC).", "r²SCAN single point with band energies, 20 runs (9 atoms, 243 k-points): from 9 s (bands at 273 k-points) to 52 s (bands at 2,136 k-points) on 16 vCPUs (AMD EPYC), summing to 8.3 min.", "BoltzTraP2, band interpolation and Boltzmann transport, 5 runs (9 atoms): from 3 s (4 bands, 60 irreducible k-points) to 29 s (5 bands, 1,872 irreducible k-points) on 4 vCPUs (AMD EPYC), summing to 46 s.", "BoltzTraP2, band interpolation and Boltzmann transport, 2 runs (9 atoms, 5 bands): 2.2 min (5,152 irreducible k-points) and 24 min (14,949 irreducible k-points) on 32 vCPUs (AMD EPYC).", "Together these used 16 vCPU-hours."]}}